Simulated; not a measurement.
{"series": "Diffusion of Ag along the Σ9 (221)[1-10] symmetric tilt boundary of metals", "what_changes": "the host", "about": "These values are gathered from the members' own records, and the series may have further members that aren't given here. A pair of members is compared in the methods that have both. The methods disagree on it if two put it in opposite orders, each by more than any stated margin, and it's otherwise too close to tell if one is within that margin. Signs are counted likewise. A percentage is null where the mean size is within the margin. Agreement between methods doesn't show that they're right.", "quantities": [{"quantity": "activation energy in the easiest direction, in eV", "methods_and_checks": [{"for": ["Ni (fcc)"], "about": "Each activation energy counts from the lowest state in its own cell, so a boundary that binds the mover can have a higher one than the crystal and still carry more. H, B, C, N and O were made to travel only as interstitials. This sort missed its lab check, of activation energies in metals. Differences between guests in one metal were off by 0.41 eV, or 148% of their measured size. Differences between metals' self-diffusion were off by 0.50 eV, or 54% of their measured size. Most guests' measurements are of the triple product, which includes segregation, and were compared with the route's top over the guest in the perfect crystal. The median of three of our higher-energy boundaries stood for a polycrystal. Each was taken in its easiest direction, though a real polycrystal needs the harder ones too."}, {"for": ["Cu (fcc)", "Rh (fcc)", "Au (fcc)"], "about": "r²SCAN forms and saddles in the DFT code, from a learned potential's search, with the other methods as single points on those structures, scaled to their own lattices. They're at 0 K, with one defect in a small periodic cell. Each activation energy counts from the lowest state in its own cell, so a boundary that binds the mover can have a higher one than the crystal and still carry more. H, B, C, N and O were made to travel only as interstitials. This sort missed its lab check, of activation energies in metals. Differences between guests in one metal were off by 0.41 eV, or 148% of their measured size. Differences between metals' self-diffusion were off by 0.50 eV, or 54% of their measured size. Most guests' measurements are of the triple product, which includes segregation, and were compared with the route's top over the guest in the perfect crystal. The median of three of our higher-energy boundaries stood for a polycrystal. Each was taken in its easiest direction, though a real polycrystal needs the harder ones too."}], "members": [{"member": "Ni (fcc)"}, {"member": "Cu (fcc)", "note": "For Ag in place of Cu, with one Cu vacancy, at the boundary: its highest hop along [1-10] moves 4 atoms at once, by 7.0 Å in all, in a cell only 9.1 Å wide, so its barrier may depend on that width.", "r²SCAN": 0.82, "PBEsol": 0.9, "RPBE": 0.69}, {"member": "Rh (fcc)", "r²SCAN": 2.18, "PBEsol": 2.35, "RPBE": 1.98}, {"member": "Au (fcc)", "r²SCAN": 0.82, "PBEsol": 0.98, "RPBE": 0.71}]}, {"quantity": "segregation energy of the lowest state, in eV (negative where it's bound)", "methods_and_checks": [{"for": ["Ni (fcc)"], "about": "Each activation energy counts from the lowest state in its own cell, so a boundary that binds the mover can have a higher one than the crystal and still carry more. H, B, C, N and O were made to travel only as interstitials. This sort missed its lab check, of activation energies in metals. Differences between guests in one metal were off by 0.41 eV, or 148% of their measured size. Differences between metals' self-diffusion were off by 0.50 eV, or 54% of their measured size. Most guests' measurements are of the triple product, which includes segregation, and were compared with the route's top over the guest in the perfect crystal. The median of three of our higher-energy boundaries stood for a polycrystal. Each was taken in its easiest direction, though a real polycrystal needs the harder ones too."}, {"for": ["Cu (fcc)", "Rh (fcc)", "Au (fcc)"], "about": "r²SCAN forms and saddles in the DFT code, from a learned potential's search, with the other methods as single points on those structures, scaled to their own lattices. They're at 0 K, with one defect in a small periodic cell. Each activation energy counts from the lowest state in its own cell, so a boundary that binds the mover can have a higher one than the crystal and still carry more. H, B, C, N and O were made to travel only as interstitials. This sort missed its lab check, of activation energies in metals. Differences between guests in one metal were off by 0.41 eV, or 148% of their measured size. Differences between metals' self-diffusion were off by 0.50 eV, or 54% of their measured size. Most guests' measurements are of the triple product, which includes segregation, and were compared with the route's top over the guest in the perfect crystal. The median of three of our higher-energy boundaries stood for a polycrystal. Each was taken in its easiest direction, though a real polycrystal needs the harder ones too."}], "members": [{"member": "Ni (fcc)"}, {"member": "Cu (fcc)", "note": "For Ag in place of Cu, with one Cu vacancy, at the boundary: its highest hop along [1-10] moves 4 atoms at once, by 7.0 Å in all, in a cell only 9.1 Å wide, so its barrier may depend on that width.", "r²SCAN": -0.24, "PBEsol": -0.22, "RPBE": -0.19}, {"member": "Rh (fcc)", "r²SCAN": -0.34, "PBEsol": -0.33, "RPBE": -0.32}, {"member": "Au (fcc)", "r²SCAN": -0.03, "PBEsol": -0.03, "RPBE": -0.03}]}, {"quantity": "activation energy in the easiest direction less the perfect crystal's, in eV", "methods_and_checks": [{"for": ["Ni (fcc)"], "about": "Each activation energy counts from the lowest state in its own cell, so a boundary that binds the mover can have a higher one than the crystal and still carry more. H, B, C, N and O were made to travel only as interstitials. This sort missed its lab check, of activation energies in metals. Differences between guests in one metal were off by 0.41 eV, or 148% of their measured size. Differences between metals' self-diffusion were off by 0.50 eV, or 54% of their measured size. Most guests' measurements are of the triple product, which includes segregation, and were compared with the route's top over the guest in the perfect crystal. The median of three of our higher-energy boundaries stood for a polycrystal. Each was taken in its easiest direction, though a real polycrystal needs the harder ones too."}, {"for": ["Cu (fcc)", "Rh (fcc)", "Au (fcc)"], "about": "r²SCAN forms and saddles in the DFT code, from a learned potential's search, with the other methods as single points on those structures, scaled to their own lattices. They're at 0 K, with one defect in a small periodic cell. Each activation energy counts from the lowest state in its own cell, so a boundary that binds the mover can have a higher one than the crystal and still carry more. H, B, C, N and O were made to travel only as interstitials. This sort missed its lab check, of activation energies in metals. Differences between guests in one metal were off by 0.41 eV, or 148% of their measured size. Differences between metals' self-diffusion were off by 0.50 eV, or 54% of their measured size. Most guests' measurements are of the triple product, which includes segregation, and were compared with the route's top over the guest in the perfect crystal. The median of three of our higher-energy boundaries stood for a polycrystal. Each was taken in its easiest direction, though a real polycrystal needs the harder ones too."}], "members": [{"member": "Ni (fcc)"}, {"member": "Cu (fcc)", "note": "For Ag in place of Cu, with one Cu vacancy, at the boundary: its highest hop along [1-10] moves 4 atoms at once, by 7.0 Å in all, in a cell only 9.1 Å wide, so its barrier may depend on that width.", "r²SCAN": -0.98, "PBEsol": -1.02, "RPBE": -0.87}, {"member": "Rh (fcc)", "r²SCAN": -1.28, "PBEsol": -1.47, "RPBE": -1.22}, {"member": "Au (fcc)", "r²SCAN": -0.16, "PBEsol": -0.32, "RPBE": -0.08}]}, {"quantity": "activation energy of that mover's dilute flux in the easiest direction less the perfect crystal's, in eV (with the segregation energy counted)", "methods_and_checks": [{"for": ["Ni (fcc)"], "about": "Each activation energy counts from the lowest state in its own cell, so a boundary that binds the mover can have a higher one than the crystal and still carry more. H, B, C, N and O were made to travel only as interstitials. This sort missed its lab check, of activation energies in metals. Differences between guests in one metal were off by 0.41 eV, or 148% of their measured size. Differences between metals' self-diffusion were off by 0.50 eV, or 54% of their measured size. Most guests' measurements are of the triple product, which includes segregation, and were compared with the route's top over the guest in the perfect crystal. The median of three of our higher-energy boundaries stood for a polycrystal. Each was taken in its easiest direction, though a real polycrystal needs the harder ones too."}, {"for": ["Cu (fcc)", "Rh (fcc)", "Au (fcc)"], "about": "r²SCAN forms and saddles in the DFT code, from a learned potential's search, with the other methods as single points on those structures, scaled to their own lattices. They're at 0 K, with one defect in a small periodic cell. Each activation energy counts from the lowest state in its own cell, so a boundary that binds the mover can have a higher one than the crystal and still carry more. H, B, C, N and O were made to travel only as interstitials. This sort missed its lab check, of activation energies in metals. Differences between guests in one metal were off by 0.41 eV, or 148% of their measured size. Differences between metals' self-diffusion were off by 0.50 eV, or 54% of their measured size. Most guests' measurements are of the triple product, which includes segregation, and were compared with the route's top over the guest in the perfect crystal. The median of three of our higher-energy boundaries stood for a polycrystal. Each was taken in its easiest direction, though a real polycrystal needs the harder ones too."}], "members": [{"member": "Ni (fcc)"}, {"member": "Cu (fcc)", "note": "For Ag in place of Cu, with one Cu vacancy, at the boundary: its highest hop along [1-10] moves 4 atoms at once, by 7.0 Å in all, in a cell only 9.1 Å wide, so its barrier may depend on that width.", "r²SCAN": -1.22, "PBEsol": -1.25, "RPBE": -1.06}, {"member": "Rh (fcc)", "r²SCAN": -1.62, "PBEsol": -1.81, "RPBE": -1.54}, {"member": "Au (fcc)", "r²SCAN": -0.19, "PBEsol": -0.35, "RPBE": -0.11}]}]}